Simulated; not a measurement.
{"material": "perovskite BaSnO₃, stress-free", "wanted": "its energy against competing phases", "series": ["perovskite ASnO₃, stress-free: A changes", "perovskite BaMO₃, stress-free: M changes"], "method": "Plane-wave PAW DFT in VASP 6.6.1 (a patched build, r10), at 0 K and without spin, in a neutral periodic cell, Ba₄Sn₄O₁₂. It has a cutoff of 600 eV, mostly the GW potentials, a correction for Pulay stress, and 16 k-points, moved a quarter of a step off Γ. The learned potential PET-MAD searched for distortions from 34 shaken starts, and PBEsol relaxed its lowest minimum. Each functional relaxed the atoms and the lattice itself, and went on downhill wherever a vibration at Γ was unstable, alone or with a strain, whose stiffness was taken from the learned potential. So only distortions with this cell's period were tried. Each other phase has its own search and relaxations, in a cell and on a k-mesh of its own. The ilmenite-type, 4H hexagonal and defect-pyrochlore cells had no test of their vibrations in DFT. HSE06's energies are for the r²SCAN+rVV10 structures, as PBEsol's on a fine k-mesh plus the hybrid's change from it on a coarse one.", "definitions": "A formula unit is that of the undoped host, BaSnO₃, with its share of any added or missing atoms. Energies have no zero-point or thermal part, and no surfaces. A cell's framework is the bonds of the cations on Sn's sites, up to 1.3 times each one's mean length. The cell counts as its phase while it keeps most of the ideal framework's bonds, gains few others, and keeps roughly its shape, so it may be tilted, distorted, or rebuilt around a dopant. Coordinations are Hoppe's effective ones.", "known_errors": ["These energies have no check against measurements for such oxides.", "In four cases, finer k-meshes moved these energies by up to 1.5 meV per formula unit (6% of that difference), and HSE06's by up to 4 meV (1% of that one).", "The learned potential slightly favours polar forms. Of the first 135 cells that were searched again from another seed, two ended lower, by 1 and 4 meV per formula unit. "], "the ilmenite-type phase's energy over the perovskite one's, in meV per formula unit": {"r²SCAN+rVV10": 663.8, "PBEsol": 428.9, "LDA": 556.6, "HSE06": 448.6, "methods_agree_on_the_sign": "yes"}, "the 4H hexagonal phase's energy over the perovskite one's, in meV per formula unit": {"r²SCAN+rVV10": 426.3, "PBEsol": 341.8, "LDA": 436.6, "HSE06": 346.1, "methods_agree_on_the_sign": "yes"}, "the defect-pyrochlore phase's energy over the perovskite one's, in meV per formula unit": {"r²SCAN+rVV10": 1475.0, "PBEsol": 1263.9, "LDA": 1362.4, "HSE06": 1284.7, "methods_agree_on_the_sign": "yes"}, "each_phase_in_r²SCAN+rVV10": {"perovskite": {"space_group": "Pm-3m", "a_b_c_A": [4.121, 4.121, 4.121], "volume_per_formula_unit_A3": 69.98, "mean_bond_A_and_coordination": {"Ba": [2.914, 12.0], "Sn": [2.06, 6.0]}, "framework's_bonds": {"ideal": 24, "lost": 0, "new": 0}, "largest_shift_from_an_ideal_site_A": 0.0, "HSE06_gap_eV": 2.63}, "ilmenite-type": {"space_group": "R-3", "a_b_c_A": [5.68, 5.68, 17.179], "volume_per_formula_unit_A3": 80.01, "mean_bond_A_and_coordination": {"Ba": [2.659, 5.5], "Sn": [2.094, 6.0]}, "framework's_bonds": {"ideal": 12, "lost": 0, "new": 0}, "largest_shift_from_an_ideal_site_A": 0.2, "HSE06_gap_eV": 4.49}, "4H hexagonal": {"space_group": "P31c", "a_b_c_A": [5.895, 5.895, 9.973], "volume_per_formula_unit_A3": 75.05, "mean_bond_A_and_coordination": {"Ba": [2.961, 11.1], "Sn": [2.062, 5.9]}, "framework's_bonds": {"ideal": 24, "lost": 0, "new": 0}, "largest_shift_from_an_ideal_site_A": 0.3, "HSE06_gap_eV": 3.75}, "defect-pyrochlore": {"space_group": "Fd-3m", "a_b_c_A": [10.799, 10.799, 10.799], "volume_per_formula_unit_A3": 78.71, "mean_bond_A_and_coordination": {"Ba": [2.672, 6.0], "Sn": [2.082, 6.0]}, "framework's_bonds": {"ideal": 24, "lost": 0, "new": 0}, "largest_shift_from_an_ideal_site_A": 0.13, "HSE06_gap_eV": 1.18}}, "run_times": ["a search with the learned potential PET-MAD, 5 runs (10 to 20 atoms): 31 to 113 s each on 16 vCPUs (AMD EPYC, Intel Xeon).", "PBEsol permittivity and Born charges by perturbation theory in Quantum ESPRESSO (20 atoms): 1,037 s on 16 vCPUs (AMD EPYC).", "PBEsol forces on displaced atoms in Quantum ESPRESSO, 3 runs (20 atoms): 160 to 280 s each on 16 vCPUs (AMD EPYC)."]}